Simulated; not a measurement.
{"reaction": "MoOF4 + SiH(OSiH3)3 → MoO(Si(OSiH3)3)F3 + HF", "site": "SiH(OSiH3)3 stands for a hydride. The surface is silica.", "what": "Exchange. It breaks Mo–F and H–Si, and makes Mo–Si and H–F.", "about": "In area-selective deposition, unwanted growth often starts at a few sites or flaws of the surface that should stay bare. This is one first reaction at such a site, of a precursor, a fragment of one, an inhibitor, a co-reactant or a by-product. The second reactant is a small molecule that stands for one site of a surface, and its other groups only cap the bonds that would go on into the solid. It's free in the gas, so it lacks the solid's stiffness, crowding and neighbouring sites, and a cap that bends round and binds can set a value or a trend. Each molecule is taken as a monomer, though some dimerise, as many of Al's do. The entropies and rates are those of two free molecules, so they don't give a chance of sticking to a surface. The reaction was listed by rule, so the same pair may react faster in another way, and its molecules may never have been made. A complex may be held by a cap, and needn't be the lowest. Formulas show which atoms were joined at the start, and no multiple bonds.", "method": {"program": "PySCF 2.15.1, in Gaussian basis sets with density fitting. Elements beyond Kr have scalar-relativistic core potentials, and lighter ones no relativity.", "search": "The learned potential OrbMol-v2 searched each molecule's shapes, conformers and spins. It sought the path from random guesses with the bonds half made, and by drawing the free molecules together, and followed each saddle down on both sides. Isomers of one complex are taken to interconvert freely.", "structures": "The lowest few forms of each molecule and the lowest path's saddles were relaxed in ωB97X-D3(BJ), in def2-TZVP with def2-SVP on C and H. So were that path's intermediates, and the reactants' complex and the deepest one where the potential binds them by over 34 kJ/mol, in one whole spin. That functional also gave the harmonic vibrations (by finite differences), the dipoles, the Mayer bond orders and the Hirshfeld charges, whose free atoms are spherical, spin-restricted Hartree–Fock ones.", "energies": "Single points on those structures in def2-TZVPD, with no counterpoise correction. ωB97M-V is the main method, and each molecule has the spin that is lowest in it. Open shells are unrestricted, and so is a singlet saddle, pair's complex or molecule with a partly filled d shell, where ωB97X-D3(BJ) finds that lower. Those states were tested for stability only in that functional, from which the others start. The d⁰ molecules of Cr, Ru and Os were tested too, unless a doubt says otherwise, but are taken as open shells only where all four functionals prefer that by 8 kJ/mol or more, since exact exchange favours it. Other singlet molecules are restricted and untested. r²SCAN has no exact exchange, and usually puts barriers too low. Spin–orbit coupling is left out, but for the levels of free O, OH and halogen atoms, which are from separate first-order PBE0 runs in our DFT code.", "thermal_terms": "Ideal gases at 1 bar, of rigid rotors with unscaled harmonic vibrations, each in one conformer. The entropy of modes under about 100 cm⁻¹ is damped by Grimme's formula. All the methods share these terms.", "rates": "Transition-state theory from the free reactants over each saddle, with Eckart's tunnelling. That is in series with their meeting, as hard spheres 5 Å across, and with the products' parting, by detailed balance with such a meeting (or for a single product, with its falling apart at kT/h). They're forward rates, in the limit of high pressure, with any complex in a steady state. An error of 10 kJ/mol changes one eightfold at 300 °C. The shared entropies' error can be tenfold too, and isn't in the spread."}, "known_errors": ["Against measurements on small molecules, ωB97M-V missed three of our five marks. Its reaction enthalpies are off by 7 kJ/mol on average (8%) in 27 cases with no transition metal, which passed, and by 20 (24%) in 14 with one, which missed. Its 16 rates of abstraction are off threefold on average, which passed. Its 12 other rates are off twentyfold, and their changes between like cases by 106%, which missed. The worst are its only two of transition metals: Ti(NMe2)4 with NH3 is ten million times too slow, for no known reason, and Fe(CO)4 with H2, which changes spin, 20,000 times too fast. Its 20 activation energies are off by 7 kJ/mol (42%), which missed. In that order CCSD(T), which lacks that Ti case, is off by 6%, 16%, elevenfold, eightfold and 21%. Four more cases have no calculated rate. Nearly all the rates are of silanes and germanes, and none is of Mo, W, Ru, Rh or Ir, nor of an exchange between centres, a silylation, an addition to an oxo or a transfer of O.", "In 47 random cases with a rate, most of them small, a separate search from other random starts gave one over ten times higher in 1 (2%), by 300,000 times, and over ten times lower in 2.", "DFT refines only the potential's lowest saddle for a stage, unless that fails. ", "No site's model was checked against a measurement on a surface. So a small difference between two sites may be chance."], "molecules": {"MoOF4": {"spin": "singlet", "reacting_bonds": ["Mo–F 1.84 Å, order 0.90"], "charges_e": ["Mo +1.13"], "dipole_D": 0.24, "symmetry_number": 4}, "SiH(OSiH3)3": {"spin": "singlet", "reacting_bonds": ["H–Si 1.47 Å, order 0.97"], "dipole_D": 0.9, "symmetry_number": 3}, "MoO(Si(OSiH3)3)F3": {"spin": "singlet", "reacting_bonds": ["Mo–Si 2.54 Å, order 0.81"], "charges_e": ["Mo +0.91"], "dipole_D": 1.02, "symmetry_number": 1}, "HF": {"spin": "singlet", "reacting_bonds": ["H–F 0.93 Å, order 0.97"], "dipole_D": 1.9, "symmetry_number": 1}}, "reaction_enthalpy_at_298_K_kJ_mol": {"ωB97M-V": 79.8, "PW6B95-D3(BJ)": 76.8, "PBE0-D3(BJ)": 80.3, "r²SCAN-D4": 111.7, "range": "34.9 kJ/mol, 40% of their mean size", "signs": "agree"}, "of_which_zero_point_kJ_mol": -2.2, "reaction_entropy_at_298_K_J_mol_K": -24.4, "ωB97M-V_reaction_free_energy_at_1_bar_kJ_mol": {"100 °C": 89.0, "200 °C": 91.3, "300 °C": 93.4, "400 °C": 95.3}, "paths": [{"whole_spin": "singlet", "tries": 200, "path": "The lowest found. A lower one may exist.", "stages": [{"saddle_between": "the reactants' complex and the products' complex, by descents on the potential, whose saddle is like this one", "imaginary_mode_cm-1": "1029i", "enthalpy_over_the_free_reactants_at_298_K_kJ_mol": {"ωB97M-V": 159.8, "PW6B95-D3(BJ)": 144.2, "PBE0-D3(BJ)": 149.0, "r²SCAN-D4": 145.3, "range": "15.6 kJ/mol, 10% of their mean size", "signs": "agree"}, "of_which_zero_point_kJ_mol": -1.8, "entropy_at_298_K_J_mol_K": -194.7, "parting": ["Mo–F 2.14 Å, order 0.49", "H–Si 1.80 Å, order 0.31"], "forming": ["Mo–Si 2.63 Å, order 0.63", "H–F 1.21 Å, order 0.38"], "other_bonds_between_the_two": ["Mo–H 1.91 Å, order 0.28", "Mo–O 2.32 Å, order 0.25"], "charge_on_the_first_reactants_atoms_e": -0.24, "structure_Å": "Mo 0.00 0.00 0.00; F -0.48 0.85 1.58; F 0.66 -0.44 -1.99; F 1.32 1.22 -0.31; F -1.48 0.92 -0.87; O 0.78 -1.32 0.62; Si -0.29 -4.39 0.02; H 1.06 -4.17 -0.54; H -0.32 -4.13 1.48; H -0.75 -5.77 -0.27; O -1.37 -3.37 -0.74; Si -1.73 -1.82 -0.79; H -0.29 -1.05 -1.56; O -2.92 -1.53 -1.80; Si -3.80 -0.23 -2.39; H -2.96 0.57 -3.30; H -4.31 0.56 -1.25; H -4.93 -0.83 -3.13; O -1.89 -1.15 0.70; Si -3.04 -0.47 1.73; H -4.26 -1.28 1.51; H -3.27 0.94 1.37; H -2.54 -0.64 3.11"}], "lowest_complexes_found": [{"what": "the reactants' complex", "enthalpy_over_the_free_reactants_at_298_K_kJ_mol": {"ωB97M-V": -59.1, "PW6B95-D3(BJ)": -59.6, "PBE0-D3(BJ)": -50.6, "r²SCAN-D4": -53.8, "range": "9.0 kJ/mol, 16% of their mean size", "signs": "agree"}, "entropy_at_298_K_J_mol_K": -176.4, "parting": ["Mo–F 1.84 Å, order 0.93", "H–Si 1.46 Å, order 0.99"], "forming": ["Mo–Si 3.52 Å, order 0.00", "H–F 2.68 Å, order 0.00"], "other_bonds_between_the_two": ["Mo–O 2.40 Å, order 0.22"], "charge_on_the_first_reactants_atoms_e": -0.03}]}], "rates": {"°C": [100, 200, 300, 400], "log10_rate_constant_cm3_per_molecule_and_s": {"ωB97M-V": [-38.6, -33.7, -30.5, -28.1], "PW6B95-D3(BJ)": [-36.4, -32.0, -29.0, -26.9], "PBE0-D3(BJ)": [-37.1, -32.5, -29.5, -27.3], "r²SCAN-D4": [-36.6, -32.1, -29.1, -27.0], "range": [2.2, 1.7, 1.5, 1.2]}, "ωB97M-V_log10_chance_per_collision": [-28.9, -24.1, -20.9, -18.6], "ωB97M-V_limited_at_300_°C_by": "a saddle", "ωB97M-V_tunnelling_factor_at_the_highest_saddle": [2.1, 1.6, 1.3, 1.2]}, "doubts": ["Some of these results are doubtful; see the notes after them."], "notes_on_the_results": {"doubts": ["The highest saddle is also held by another of the model's groups (Mo–O 2.32 Å, order 0.25). Unless that is a neighbouring group of the site itself, a surface may not offer it, so the saddle may lie too low."]}, "run_times": ["search over shapes, conformers and spins, with the learned potential OrbMol-v2, 4 runs (2 to 21 atoms): 12 to 73 s each on 4 vCPUs (AMD EPYC, Intel Xeon).", "ωB97X-D3(BJ) relaxations and vibrations, and single points in four functionals, in PySCF, 2 runs (6 to 17 atoms): 175 to 1,118 s each on 8 vCPUs (AMD EPYC).", "ωB97X-D3(BJ) relaxations and vibrations, and single points in four functionals, in PySCF (21 atoms): 2,477 s on 32 vCPUs (AMD EPYC).", "ωB97X-D3(BJ) relaxations and vibrations, and single points in four functionals, in PySCF (2 atoms): 10 s on 4 vCPUs (AMD EPYC).", "search for a reaction's path, with the learned potential OrbMol-v2, 2 runs (23 atoms): 748 to 850 s each on 16 vCPUs (AMD EPYC).", "ωB97X-D3(BJ) saddle search and vibrations, and single points in four functionals, in PySCF (23 atoms): 2,630 s on 32 vCPUs (Intel Xeon).", "ωB97X-D3(BJ) relaxation of a complex, its vibrations, and single points in four functionals, in PySCF (23 atoms): 3,325 s on 32 vCPUs (AMD EPYC)."]}